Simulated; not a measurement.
{"series": "Selective deposition: Ta(NMe₂)₅ [pentakis(dimethylamido)tantalum] on a layer of each inhibitor on bare cubic TaN(100), distorted", "what_changes": "the inhibitor", "about": "These values are gathered from the members' own records, and the series may have further members that aren't given here. A pair of members is compared in the methods that have both. The methods disagree on it if two put it in opposite orders, each by more than any stated margin, and it's otherwise too close to tell if one is within that margin. Signs are counted likewise. A percentage is null where the mean size is within the margin. Agreement between methods doesn't show that they're right.", "quantities": [{"quantity": "the whole precursor's adsorption energy on the full layer, in eV", "methods_and_checks": ["Plane-wave PAW DFT on slabs in the DFT code. Learned potentials proposed the structures, r²SCAN+rVV10 converged them, and any other method is a single point on those. Energies have no zero-point terms. Each member has the fastest of its searched reactions, by transition-state theory at 250 °C and 10 Pa, so the sort can change along the series. A product can fall back until its by-product leaves, or until a further step uses it up, which is assumed to take a second. An H atom that splits off an arriving molecule on a metal is assumed not to return. The layer is one packing in a small periodic cell, on an ideal slab, and a missing molecule repeats in every cell. A real layer has a range of gaps, and boundaries and dirt, and can spread aside to make room. A co-reactant can also change it, as by hydrolysing a silane's remaining ligands. So these numbers don't say whether a real film grows. No barrier in a layer has been checked against a measurement. Forty cases on layers were searched again, from another seed and with twice the effort. In r²SCAN+rVV10, 76 bound states moved by 0.06 eV on average (5% of the binding), and three were lower by 0.2 to 0.9 eV. 126 reactions' tops moved by 0.15 eV (13% of their mean distance from the gas's level): 12 were lower by 0.2 to 1.3 eV, and 14 higher by 0.2 to 1.0. So the fastest rate at 250 °C moved over a hundredfold on 17 of 75 faces. Both searches share their potentials and their rules for sites, and can miss the same path. These are calculated steps on ideal slabs, and no forecast of whether or where a film grows, even where the methods agree. A rule that we built on such steps called 22 of 50 published cases of selective deposition rightly (44%), where always saying “no selectivity” gets 25. Our TaN(100) has only three planes, which may be too few. "], "members": [{"member": "AcOH [acetic acid]", "r²SCAN+rVV10": -0.6, "rev-vdW-DF2": -0.47, "optB88-vdW": -0.76}, {"member": "BuSH [butanethiol]", "r²SCAN+rVV10": -0.67, "rev-vdW-DF2": -0.57, "optB88-vdW": -0.9}, {"member": "SiMe₃(NMe₂) [(dimethylamino)trimethylsilane]", "r²SCAN+rVV10": -1.16, "rev-vdW-DF2": -1.0, "optB88-vdW": -1.44}]}, {"quantity": "the energy of the fastest reaction's top on the full layer, from the reactants, in eV"}, {"quantity": "the whole precursor's adsorption energy on the layer with one molecule missing, in eV", "methods_and_checks": ["Plane-wave PAW DFT on slabs in the DFT code. Learned potentials proposed the structures, r²SCAN+rVV10 converged them, and any other method is a single point on those. Energies have no zero-point terms. Each member has the fastest of its searched reactions, by transition-state theory at 250 °C and 10 Pa, so the sort can change along the series. A product can fall back until its by-product leaves, or until a further step uses it up, which is assumed to take a second. An H atom that splits off an arriving molecule on a metal is assumed not to return. The layer is one packing in a small periodic cell, on an ideal slab, and a missing molecule repeats in every cell. A real layer has a range of gaps, and boundaries and dirt, and can spread aside to make room. A co-reactant can also change it, as by hydrolysing a silane's remaining ligands. So these numbers don't say whether a real film grows. No barrier in a layer has been checked against a measurement. Forty cases on layers were searched again, from another seed and with twice the effort. In r²SCAN+rVV10, 76 bound states moved by 0.06 eV on average (5% of the binding), and three were lower by 0.2 to 0.9 eV. 126 reactions' tops moved by 0.15 eV (13% of their mean distance from the gas's level): 12 were lower by 0.2 to 1.3 eV, and 14 higher by 0.2 to 1.0. So the fastest rate at 250 °C moved over a hundredfold on 17 of 75 faces. Both searches share their potentials and their rules for sites, and can miss the same path. These are calculated steps on ideal slabs, and no forecast of whether or where a film grows, even where the methods agree. A rule that we built on such steps called 22 of 50 published cases of selective deposition rightly (44%), where always saying “no selectivity” gets 25. Our TaN(100) has only three planes, which may be too few. "], "members": [{"member": "AcOH [acetic acid]", "r²SCAN+rVV10": -1.21, "rev-vdW-DF2": -0.92, "optB88-vdW": -1.36}, {"member": "BuSH [butanethiol]", "r²SCAN+rVV10": -0.83, "rev-vdW-DF2": -0.67, "optB88-vdW": -1.06}, {"member": "SiMe₃(NMe₂) [(dimethylamino)trimethylsilane]", "r²SCAN+rVV10": -1.16, "rev-vdW-DF2": -0.93, "optB88-vdW": -1.32}]}, {"quantity": "the energy of the fastest reaction's top on the layer with one molecule missing, from the reactants, in eV"}]}